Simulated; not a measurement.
{"property": "segregation of a dopant, solute or vacancy to a planar fault", "host": "Cu", "host_structure": "fcc", "fault": "top of the slip by 1/6[1 1 -2] on (1 1 1)", "guest": "Si on a site of Cu", "series": ["Guests on sites of Cu at the top of the slip by 1/6[1 1 -2] on (1 1 1) in fcc Cu"], "definition": "A segregation energy is that of the cell with the guest at a site, less that with it at the reference, 11.4 Å from the fault's middle. A negative one means that the fault binds the guest. The crystal has slipped by 0.53 of the vector, where its energy is highest, so a negative one lowers the barrier to slip.", "method": "r²SCAN, with plane waves and PAW, in a fixed periodic cell of 132 sites, in which the faults lie 23 Å apart and the guest 8.8 Å from its images. The learned potential PET-MAD, which knows no charge, relaxed 15 starts, with the guest or its neighbours pushed off each site. r²SCAN relaxed every atom, from each ideal site, keeping each start's symmetry, with each atomic plane's centre held sideways. The plane waves faded out smoothly about a cutoff of 450 eV, with Gaussian smearing of 0.2 eV, and energies are taken to zero width. It was relaxed on 4×4×1 k-points, and its energy is on 7×7×2. The DFT code's search for lower electronic states ran on each final structure, on the coarser mesh, and included magnetic ones. PBEsol and RPBE repeated the main sites as single points on r²SCAN's structures, at 360 and 360 eV. The structures were scaled by 0.997 for PBEsol and 1.027 for RPBE, which brings the pure host to that functional's own volume. There is no spin–orbit coupling, and no vibration or temperature. Neighbours are listed out to 3.08 Å, or to 1.22 times the nearest one's distance if that is more.", "known_errors": "These segregation energies haven't been checked against measurements. Wider or longer cells, or denser k-meshes, moved the energies of ten substitutional solutes in nonmagnetic elemental metals by 0.005 eV (5%) on average, and at most by 0.02. Larger cells weren't tried in compounds. A search with three times the starts and no symmetry changed one of 13 cases drawn at random, none of them an interstitial, by over 0.01 eV. That was Ni in TiN, by 0.06, which can leave its site in several directions. A metal's expansion is an estimate, corrected by the finer mesh's stress and a guessed stiffness, and can differ by 0.05 Å from its relaxed structure's.", "segregation_energy_on_the_site_nearest_the_fault's_middle_eV": {"r2SCAN": -0.062, "PBEsol": -0.069, "RPBE": -0.053}, "agreement": "The methods agree on the sign. They span 0.016, or 26% of their mean size.", "sites": [{"height_ang": -1.06, "segregation_energy_eV": {"r2SCAN": -0.062, "PBEsol": -0.069, "RPBE": -0.053}, "r2SCAN": {"without_the_guest": {"neighbours_ang": "2 Cu at 2.471, 9 Cu at 2.529, 1 Cu at 3.018, 1 Cu at 3.081", "bader_charge_e": 0.0}, "neighbours_ang": "2 Cu at 2.454, 1 Cu at 2.496, 4 Cu at 2.509, 4 Cu at 2.522, 1 Cu at 3.062", "move_off_the_site_ang": 0.02, "bader_charge_e": 0.1, "segregation_on_the_coarser_mesh_eV": -0.066}}, {"height_ang": -3.13, "segregation_energy_eV": {"r2SCAN": -0.021, "PBEsol": -0.023, "RPBE": -0.014}, "r2SCAN": {"without_the_guest": {"neighbours_ang": "12 Cu at 2.529", "bader_charge_e": 0.0}, "neighbours_ang": "9 Cu at 2.519, 3 Cu at 2.525", "move_off_the_site_ang": 0.01, "bader_charge_e": 0.1, "segregation_on_the_coarser_mesh_eV": -0.035}}, {"height_ang": -5.19, "segregation_energy_eV": {"r2SCAN": -0.003}, "r2SCAN": {"without_the_guest": {"neighbours_ang": "12 Cu at 2.528", "bader_charge_e": 0.0}, "neighbours_ang": "12 Cu at 2.520", "move_off_the_site_ang": 0.0, "bader_charge_e": 0.1, "segregation_on_the_coarser_mesh_eV": -0.013}}, {"height_ang": -9.32, "segregation_energy_eV": {"r2SCAN": 0.0}, "r2SCAN": {"without_the_guest": {"neighbours_ang": "12 Cu at 2.528", "bader_charge_e": 0.0}, "neighbours_ang": "12 Cu at 2.521", "move_off_the_site_ang": 0.0, "bader_charge_e": 0.1, "segregation_on_the_coarser_mesh_eV": -0.003}}, {"height_ang": -11.39, "role": "the reference", "stands_at_eV": 0.0, "r2SCAN": {"without_the_guest": {"neighbours_ang": "12 Cu at 2.528", "bader_charge_e": 0.0}, "neighbours_ang": "12 Cu at 2.521", "move_off_the_site_ang": 0.0, "bader_charge_e": 0.1}}], "change_in_the_fault's_energy_for_each_percent_of_those_sites_mJ_per_m2": {"about": "It's an estimate for dilute guests spread at random, with no segregation. One part sums the energies on the 6 atomic planes of Cu nearest the fault, and is uncertain by about 0.9, from the reference alone. The other is from the fault's own stress, as each per cent changes the lattice by +0.02%, taken as alike along all axes.", "r2SCAN": -4.8, "its_parts": {"from_the_sites": -4.9, "from_the_lattice": 0.2}}, "relaxation_volume_at_the_reference_from_the_cell's_pressure_r2SCAN_ang3": 0.7, "clean_fault_r2SCAN": {"energy_mJ_per_m2": 187, "expansion_along_the_normal_ang": 0.06, "volume_for_each_site_ang3": 11.46}, "perfect_crystal_r2SCAN": {"space_group": "Fm-3m (225)", "unstrained_cell_to_which_the_indices_refer": {"a_ang": 3.576, "b_ang": 3.576, "c_ang": 3.576, "alpha": 90.0, "beta": 90.0, "gamma": 90.0}, "bulk_modulus_at_fixed_shape_and_sites_GPa": 162}, "structures_r2SCAN": {"about": "The atoms are those nearest the guest, in Å from it, with z along the fault's normal.", "cell_ang": [[7.585, -4.379, 0.0], [0.0, 8.759, 0.0], [-0.594, -0.343, 22.775]], "at_a_height_of_-1.06_ang": ["Si 0.000 0.000 0.000", "Cu -0.576 1.110 2.112", "Cu 0.673 -1.054 2.112", "Cu -1.253 -0.724 -2.033", "Cu -1.247 -2.176 0.030", "Cu -2.508 0.008 0.030", "Cu 0.010 1.461 -2.040", "Cu 1.270 -0.722 -2.040", "Cu 1.264 2.179 0.037", "Cu 2.519 0.006 0.037", "Cu 1.267 -2.182 0.012", "Cu -1.257 2.188 0.012", "Cu -1.871 -1.080 2.170", "Cu 1.964 1.134 2.177", "Cu 0.006 -2.932 -2.058", "Cu -2.536 1.471 -2.058", "Cu 2.548 1.471 -2.047", "Cu -0.595 -3.265 2.153", "Cu -3.125 1.117 2.153", "Cu 3.215 -1.071 2.158", "Cu 0.680 3.320 2.158", "Cu -0.584 -0.337 4.210", "Cu -1.848 3.302 2.145", "Cu 1.935 -3.251 2.145", "Cu -1.256 0.733 -4.110", "Cu 0.006 -1.454 -4.110", "Cu 1.272 0.734 -4.112", "Cu -3.782 -2.184 0.028", "Cu 3.797 -0.723 -2.040", "Cu 1.272 3.649 -2.040"], "at_the_reference": ["Si 0.000 0.000 0.000", "Cu 1.259 2.181 0.000", "Cu 2.519 0.000 0.000", "Cu -1.259 -2.181 0.000", "Cu 1.260 -2.182 0.000", "Cu -2.519 0.000 0.000", "Cu -1.260 2.182 0.000", "Cu -1.259 -0.727 -2.061", "Cu 1.259 0.727 2.061", "Cu -1.259 0.727 2.061", "Cu 0.000 1.454 -2.061", "Cu 0.000 -1.454 2.061", "Cu 1.259 -0.727 -2.061", "Cu -2.541 -1.467 2.081", "Cu 2.541 1.467 -2.081", "Cu 2.541 -1.467 2.081", "Cu 0.000 -2.934 -2.081", "Cu 0.000 2.934 2.081", "Cu -2.541 1.467 -2.081", "Cu 3.790 -0.727 -2.068", "Cu -1.265 -3.646 2.068", "Cu 1.265 3.646 -2.068", "Cu -3.790 0.727 2.068", "Cu 3.793 2.190 0.000", "Cu -2.525 2.919 2.068", "Cu -1.265 3.647 -2.068", "Cu 0.000 4.379 0.000", "Cu 1.265 -3.647 2.068", "Cu 2.525 -2.919 -2.068", "Cu 3.793 -2.190 0.000"]}, "run_times": ["r²SCAN relaxation of the perfect crystal, in the DFT code (1 atoms): 12 s on 8 vCPUs (AMD EPYC).", "r²SCAN single points of the perfect crystal, in the DFT code (11 atoms): 170 s on 8 vCPUs (AMD EPYC).", "r²SCAN relaxations and single points along a slip, in the DFT code, 2 runs (11 atoms): 108 to 1,056 s each on 16 vCPUs (AMD EPYC).", "a search of a guest's sites and forms on the learned potential PET-MAD (132 atoms): 42 s on 16 vCPUs (Intel Xeon).", "r²SCAN runs of the wide cell without a guest, in the DFT code, 2 runs (132 atoms): 99 to 477 s each on 16 vCPUs (AMD EPYC).", "r²SCAN relaxation and single point of a guest at one site, in the DFT code, 5 runs (132 atoms): 796 to 1,699 s each on 16 vCPUs (AMD EPYC).", "PBEsol search for the perfect crystal's volume, in the DFT code (1 atoms): 4 s on 8 vCPUs (AMD EPYC).", "PBEsol single points on r²SCAN's structures, in the DFT code, 3 runs (132 atoms): 319 to 533 s each on 16 vCPUs (AMD EPYC).", "RPBE search for the perfect crystal's volume, in the DFT code (1 atoms): 6 s on 8 vCPUs (AMD EPYC).", "RPBE single points on r²SCAN's structures, in the DFT code, 3 runs (132 atoms): 404 to 635 s each on 16 vCPUs (AMD EPYC)."]}